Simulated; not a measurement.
{"property": "nucleation of a metal on a surface: a small cluster", "metal": "Rh", "atoms": 3, "substrate": "bare C54-TiSi₂(001)", "series": ["Rh clusters on bare C54-TiSi₂(001), by the number of atoms", "Clusters of 3 atoms on bare C54-TiSi₂(001), by the metal", "Clusters of 3 Rh atoms, by the substrate"], "slab": "The slab was cut from the bulk crystal, with 4 atomic layers. The lowest 2 are held at the bulk's places. Its cell has 96 atoms. This four-layer slab takes a slight (2×1) distortion, which is calculated and not a measured one. This clean face is only metastable. ", "method": "Plane-wave PAW DFT, with a dipole correction, a 3×3 k-mesh and 0.15 eV of Gaussian smearing, from which the energies are extrapolated to none. r²SCAN+rVV10 (cutoff 450 eV) chose the structures. RPBE (420 eV) and PBEsol (420 eV) relaxed those again wherever they give a value, with no wider search. All are on r²SCAN+rVV10's lattice. In the DFT code each final energy had a search for lower electronic states with collinear spins, which doesn't try every magnetic order. There is no spin–orbit, zero-point or thermal term, and no vibrations were calculated. The free atom is in each method's lowest state, which needn't be the real atom's.", "search": "The learned potentials PET-MAD-S v1.6.0 and PET-OMat-S v1.0.0 (with D3) and a third one relaxed 594 random, grown and altered starts, some of them as deep as the lone adatom, and any that split or came within 4.3 Å of its periodic image was dropped. r²SCAN+rVV10 at 450 eV on a 2×2 k-mesh shifted off Γ began to relax 16 of their low structures, and went on with 6, of which 2 had the full settings. A potential also chose some of the relaxations' steps, but every structure here ends on DFT's own forces (at most 0.06 eV/Å, or 0.08 in the other relaxed methods). The lone adatom was relaxed from a structure that another search had found.", "definitions": "On the learned potentials most of this metal's clusters break bonds of this surface, so flat and heaped ones aren't compared. The energies are of the lowest structure that was met by relaxing clusters onto the surface, and include any reaction, so the binding against free atoms is only a lower bound. A positive binding is a gain.", "known_errors": "This method missed our own marks against measurements. In r²SCAN+rVV10, dimers' binding on metals had a median error of 47% (0.09 eV; always guessing the measured median gives 34%), too strong in 6 of 14, with the right sign in 10 of 11 changes over 0.1 eV. Lone atoms' binding, nearly all on metals, had a median error of 26% (0.53 eV; always guessing the measured median gives 15%), too strong in 21 of 26, with the right sign in 48 of 62 changes over 0.1 eV. Whether the flat cluster of six is the lower gave the observed wetting in 50 of 59 pairs, and wrongly said 'wets' in 9 and 'does not wet' in 0, while guessing that metals alone are wetted gets 50. No nitride, silica or passivated face was among these. A search of twice the effort from another seed, on 5 random pairs of this sort, ended over 0.1 eV lower for 3 of 10 structures and as much higher for 1 (by at most 0.6 eV, or 4% of that one's binding against free atoms).", "doubts": ["Some of these results are doubtful; see the notes after them."], "energies_eV": {"binding per atom, against lone adatoms": {"r²SCAN+rVV10": 0.11, "RPBE": 0.3, "PBEsol": 0.45}, "energy per atom over the bulk metal": {"r²SCAN+rVV10": -2.06, "RPBE": -1.75, "PBEsol": -1.73}, "binding per atom, against free atoms": {"r²SCAN+rVV10": 7.84, "RPBE": 6.74, "PBEsol": 8.4}}, "agreement_on_the_sign": {"binding per atom, against lone adatoms": "all 3 methods agree"}, "structures_in_r²SCAN+rVV10": {"surface_cell_ang": [[12.55, 0.0], [-1.76, 12.49]], "lowest": {"shape": "a line", "distances_between_neighbours_ang": [2.69, 2.69], "each_atom's_nearest_in_the_slab_ang": ["Si 2.28, Si 2.33, Si 2.36, Si 2.38, Si 2.49", "Si 2.36, Si 2.36, Si 2.39, Si 2.39, Ti 2.59, Ti 2.60", "Si 2.28, Si 2.33, Si 2.36, Si 2.38, Si 2.49"], "heights_over_the_clean_slab's_highest_atom_but_H_ang": [-0.29, -0.24, -0.29], "slab_bonds_parted": {"Si–Si": 12, "Si–Ti": 4}, "largest_move_of_a_slab_atom_but_H_ang": 1.53, "bader_charge_e": -4.44, "atoms'_Hirshfeld_moments_muB": [0.0, 0.0, 0.0], "moment_of_the_cell_muB": 0.0, "work_function_eV": 4.5, "binding_within_the_cluster_lifted_off_and_frozen_eV": 3.3, "binding_of_that_frozen_cluster_to_the_slab_eV": 20.23, "distance_to_its_periodic_image_ang": 7.5, "atoms_from_its_middle_ang": ["Rh 2.59 0.72 -0.02", "Rh 0.00 0.00 0.04", "Rh -2.59 -0.72 -0.02"], "nearest_slab_atoms_ang": ["Si 3.71 0.35 -1.98", "Si -3.71 -0.35 -1.98", "Si 1.76 -1.14 1.11", "Si -1.76 1.14 1.11", "Si 3.00 2.68 1.23", "Si -3.00 -2.68 1.23", "Si 4.88 1.35 0.20", "Si -4.88 -1.35 0.20", "Si 0.96 1.09 -1.86", "Si -0.96 -1.09 -1.86", "Ti -0.48 -2.53 0.40", "Ti 0.47 2.53 0.40", "Ti 2.76 3.09 -1.82", "Ti -2.76 -3.09 -1.82", "Ti -1.80 1.57 -1.80", "Ti 1.80 -1.57 -1.80", "Ti -5.07 1.34 0.10", "Ti 5.07 -1.34 0.10"]}}, "lone_adatom": {"binding_against_the_free_atom_eV": {"r²SCAN+rVV10": 7.74, "RPBE": 6.44, "PBEsol": 7.95}, "in_r²SCAN+rVV10": {"each_atom's_nearest_in_the_slab_ang": ["Si 2.30, Si 2.35, Si 2.38, Si 2.41, Si 2.57"], "heights_over_the_clean_slab's_highest_atom_but_H_ang": [-0.37], "slab_bonds_parted": {"Si–Si": 8, "Si–Ti": 4}, "largest_move_of_a_slab_atom_but_H_ang": 1.38, "bader_charge_e": -1.38, "atoms'_Hirshfeld_moments_muB": [0.0], "moment_of_the_cell_muB": 0.0, "work_function_eV": 4.22}}, "free_atom's_unpaired_electrons": {"r²SCAN+rVV10": 3.0, "RPBE": 3.0, "PBEsol": 3.0}, "bulk_metal_cohesive_energy_eV": {"r²SCAN+rVV10": 5.79, "RPBE": 4.99, "PBEsol": 6.68}, "clean_slab_in_r²SCAN+rVV10": {"work_function_eV": 3.84}, "other_runs": "Those of the lone adatom, the clean slab and the other references are in this pair's record of two atoms, and each smaller cluster's in its own.", "notes_on_the_results": {"doubts": ["Under the lone adatom, a slab atom over 4.5 Å away moved by 1.2 Å, so its energy may include a change of the surface itself.", "Under the lowest cluster of 2, a slab atom over 4.5 Å away moved by 0.5 Å, so its energy may include a change of the surface itself.", "Under the lowest cluster, a slab atom over 4.5 Å away moved by 0.9 Å, so its energy may include a change of the surface itself.", "On the learned potentials, bonds of the slab parted under 91% of the clusters of four that were let down on it. Such structures are many, so a lower one may well have been missed, for the lone adatom too."]}, "run_times": ["relaxations with a learned potential, and not DFT, 2 runs (99 atoms): 7 to 23 s each on one shared H100.", "search for a cluster's structures on the learned potential PET-MAD-S v1.6.0 (99 atoms): 1,029 s on 8 vCPUs (AMD EPYC).", "search for a cluster's structures on the learned potential PET-OMat-S v1.0.0 (99 atoms): 812 s on 8 vCPUs (AMD EPYC).", "r²SCAN+rVV10 points of a first look at a cluster, in the DFT code, 6 runs (99 atoms): 136 to 328 s each on 16 vCPUs (AMD EPYC, Intel Xeon).", "r²SCAN+rVV10 points of a first look at a cluster (first steps chosen on PET-MAD-S v1.6.0, corrected to them), in the DFT code (99 atoms): 208 s on 16 vCPUs (Intel Xeon).", "r²SCAN+rVV10 points of a first look at a cluster (first steps chosen on PET-OMat-S v1.0.0, corrected to them), in the DFT code (99 atoms): 232 s on 16 vCPUs (Intel Xeon).", "r²SCAN+rVV10 points that relax a cluster, with the search for lower states (first steps chosen on PET-MAD-S v1.6.0, corrected to them), in the DFT code (99 atoms): 579 s on 32 vCPUs (AMD EPYC).", "search for a cluster's structures at the lone adatom's depth, on the learned potential PET-MAD-S v1.6.0, 2 runs (99 atoms): 198 to 236 s each on 16 vCPUs (AMD EPYC).", "search for a cluster's structures at the lone adatom's depth, on the learned potential PET-OMat-S v1.0.0, 2 runs (99 atoms): 76 to 106 s each on 16 vCPUs (Intel Xeon).", "r²SCAN+rVV10 points of a first look at a cluster (first steps chosen on PET-MAD-S v1.6.0, corrected to them), in the DFT code, 3 runs (99 atoms): 22 to 33 s each on one H100.", "r²SCAN+rVV10 points of a first look at a cluster (first steps chosen on PET-OMat-S v1.0.0, corrected to them), in the DFT code, 4 runs (99 atoms): 20 to 37 s each on one H100.", "r²SCAN+rVV10 points that relax a cluster (first steps chosen on PET-MAD-S v1.6.0, corrected to them), in the DFT code, 2 runs (99 atoms): 15 to 25 s each on one H100.", "r²SCAN+rVV10 points that relax a cluster (first steps chosen on PET-OMat-S v1.0.0, corrected to them), in the DFT code (99 atoms): 22 s on one H100.", "r²SCAN+rVV10 points that relax a cluster, with the search for lower states (first steps chosen on PET-MAD-S v1.6.0, corrected to them), in the DFT code (99 atoms): 67 s on one H100.", "RPBE points that relax a cluster, with the search for lower states (first steps chosen on PET-MAD-S v1.6.0, corrected to them), in the DFT code (99 atoms): 32 s on one H100.", "PBEsol points that relax a cluster, with the search for lower states (first steps chosen on PET-MAD-S v1.6.0, corrected to them), in the DFT code (99 atoms): 47 s on one H100.", "r²SCAN+rVV10 single points of a cluster lifted off its slab, with the search for lower states, in the DFT code (3 atoms): 25 s on one H100."]}